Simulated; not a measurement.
{"material": "Li2PdGa", "structure_type": "space group F-43m", "space_group": "F-43m (216)", "method": "Plane-wave PAW DFT, on a perfect, fully ordered crystal. r²SCAN, PBEsol and RPBE each relaxed it at 0 K within its space group, and searched its primitive cell for a lower electronic or magnetic state. Each keeps its own lattice. The main method is r²SCAN, whose lattice and moments any further method takes, with no such search. Spin–orbit coupling is left out unless it's named. The values are thermal means at 295 K over the interpolated bands' Fermi surface, of both spins. ρλ is the resistivity times the mean free path if every state has the same path, and at equal specularity and reflection a lower one usually means that walls and grain boundaries cost less. Its mean is that of the mean conductivity. The ballistic conductance is per area of the named plane. Sheets are counted in the double-zone scheme where the space group sticks bands together. These values have no lab check of their own.", "conventional_cell_by_method": {"r²SCAN": {"a_A": 6.0458}, "PBEsol": {"a_A": 6.0109}, "RPBE": {"a_A": 6.1758}}, "primitive_cell_in_r²SCAN": {"vectors_A": [[0.0, 3.0229, 3.0229], [3.0229, 0.0, 3.0229], [3.0229, 3.0229, 0.0]], "fractional_sites": [["Li", 0.0, 0.0, 0.0], ["Li", 0.25, 0.25, 0.25], ["Pd", 0.5, 0.5, 0.5], ["Ga", 0.75, 0.75, 0.75]]}, "by_method": {"r²SCAN": {"rho_lambda_1e-16_ohm_m2": 8.27, "ballistic_conductance_1e15_S_m2": {"(001)": 0.935, "(110)": 0.887, "(111)": 0.903, "mean over all planes": 0.907}, "area_of_both_spins_per_A2": 37.0, "mean_speed_1e5_m_s": 9.74, "states_per_eV_and_atom": 0.343}, "PBEsol": {"rho_lambda_1e-16_ohm_m2": 8.16, "ballistic_conductance_1e15_S_m2": {"(001)": 0.947, "(110)": 0.899, "(111)": 0.913, "mean over all planes": 0.919}, "area_of_both_spins_per_A2": 37.4, "mean_speed_1e5_m_s": 9.31, "states_per_eV_and_atom": 0.357}, "RPBE": {"rho_lambda_1e-16_ohm_m2": 8.66, "ballistic_conductance_1e15_S_m2": {"(001)": 0.892, "(110)": 0.845, "(111)": 0.864, "mean over all planes": 0.866}, "area_of_both_spins_per_A2": 35.3, "mean_speed_1e5_m_s": 8.97, "states_per_eV_and_atom": 0.379}, "r²SCAN with spin–orbit coupling": {"rho_lambda_1e-16_ohm_m2": 8.31, "ballistic_conductance_1e15_S_m2": {"(001)": 0.929, "(110)": 0.883, "(111)": 0.9, "mean over all planes": 0.903}, "area_of_both_spins_per_A2": 36.8, "mean_speed_1e5_m_s": 9.7, "states_per_eV_and_atom": 0.343}, "LAK": {"rho_lambda_1e-16_ohm_m2": 8.17, "ballistic_conductance_1e15_S_m2": {"(001)": 0.943, "(110)": 0.897, "(111)": 0.915, "mean over all planes": 0.917}, "area_of_both_spins_per_A2": 37.4, "mean_speed_1e5_m_s": 9.95, "states_per_eV_and_atom": 0.338}, "TASK": {"rho_lambda_1e-16_ohm_m2": 8.31, "ballistic_conductance_1e15_S_m2": {"(001)": 0.93, "(110)": 0.881, "(111)": 0.899, "mean over all planes": 0.902}, "area_of_both_spins_per_A2": 36.8, "mean_speed_1e5_m_s": 10.5, "states_per_eV_and_atom": 0.318}, "HSE06": {"rho_lambda_1e-16_ohm_m2": 8.19, "ballistic_conductance_1e15_S_m2": {"(001)": 0.942, "(110)": 0.895, "(111)": 0.915, "mean over all planes": 0.916}, "area_of_both_spins_per_A2": 37.3, "mean_speed_1e5_m_s": 11.0, "states_per_eV_and_atom": 0.305}}, "mean_rho_lambda": {"range_across_methods_as_percent_of_their_mean": 6.0, "over_copper's_in_the_same_functional": {"r²SCAN": 1.26, "PBEsol": 1.25, "RPBE": 1.25, "r²SCAN with spin–orbit coupling": 1.26, "LAK": 1.24, "TASK": 1.27, "HSE06": 1.24}}, "sheets_in_r²SCAN_at_0_K_with_at_least_1_percent_of_the_area": [{"copies": 1, "form": "open", "percent_of_the_area": 46.0, "mean_speed_1e5_m_s": 10.2}, {"copies": 1, "form": "open", "percent_of_the_area": 33.0, "mean_speed_1e5_m_s": 7.11}, {"copies": 1, "form": "closed, around holes", "percent_of_the_area": 21.0, "mean_speed_1e5_m_s": 12.8}], "percent_of_the_projected_states_within_0.1_eV_of_the_Fermi_level_in_r²SCAN": {"Li s": 6, "Li p": 4, "Pd s": 4, "Pd p": 3, "Pd d": 21, "Ga s": 4, "Ga p": 57}, "run_times": ["r²SCAN relaxation of the crystal, with a search for lower electronic states, in the DFT code (4 atoms): 24 s on 32 vCPUs (Intel Xeon).", "PBEsol relaxation of the crystal, with a search for lower electronic states, in the DFT code (4 atoms): 57 s on 32 vCPUs (Intel Xeon).", "RPBE relaxation of the crystal, with a search for lower electronic states, in the DFT code (4 atoms): 35 s on 32 vCPUs (Intel Xeon).", "r²SCAN Fermi surface, in the DFT code (4 atoms): 13 s on 16 vCPUs (Intel Xeon Platinum 8488C).", "PBEsol Fermi surface, in the DFT code (4 atoms): 8 s on 16 vCPUs (AMD EPYC 9755).", "RPBE Fermi surface, in the DFT code (4 atoms): 7 s on 16 vCPUs (Intel Xeon 6975P-C).", "r²SCAN with spin–orbit coupling Fermi surface, in the DFT code (4 atoms): 25 s on 16 vCPUs (AMD EPYC 9755).", "LAK Fermi surface, in the DFT code (4 atoms): 9 s on 16 vCPUs (Intel Xeon 6975P-C).", "TASK Fermi surface, in the DFT code (4 atoms): 8 s on 16 vCPUs (AMD EPYC 9755).", "HSE06 Fermi surface, in the DFT code (4 atoms): 21 s on 16 vCPUs (Intel Xeon 6975P-C)."]}